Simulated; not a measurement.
{"reaction": "MoO2Br2 + SiH2Cl2 → MoH(O)2Br + SiHBrCl2", "what": "Exchange of ligands in the gas: Br on Mo changes places with H on the Si of SiH2Cl2.", "about": "One reaction of two uncharged molecules in the gas. The first is a precursor for atomic layer or chemical vapour deposition, a fragment of one or the product of its earlier exchanges, and the other a co-reactant, etchant, by-product or radical that it may meet. Such reactions run where doses overlap, and are only analogues of those on a surface. The reaction was listed by rule, so the same pair may react faster in another way, and its molecules may never have been made. Each is taken as a monomer, though some, such as BH3 and many of Al's, dimerise. Formulas show which atoms are joined, and no multiple bonds.", "method": {"program": "PySCF 2.15.1, in Gaussian basis sets with density fitting. Elements beyond Kr have scalar-relativistic core potentials, and lighter ones no relativity.", "search": "The learned potential OrbMol-v2 searched each molecule's shapes, conformers and spins. It sought the path from random guesses with the bonds half made, and by drawing the free molecules together, and followed each saddle down on both sides. Isomers of one complex are taken to interconvert freely.", "structures": "The lowest few forms of each molecule and the lowest path's saddles were relaxed in ωB97X-D3(BJ), in def2-TZVP with def2-SVP on C and H. So were that path's intermediates, and the reactants' complex and the deepest one where the potential binds them by over 34 kJ/mol, in one whole spin. That functional also gave the harmonic vibrations (by finite differences), the dipoles, the Mayer bond orders and the Hirshfeld charges, whose free atoms are spherical, spin-restricted Hartree–Fock ones.", "energies": "Single points on those structures in def2-TZVPD, with no counterpoise correction. ωB97M-V is the main method, and each molecule has the spin that is lowest in it. Open shells are unrestricted, and so is a singlet saddle, pair's complex or molecule with a partly filled d shell, where ωB97X-D3(BJ) finds that lower. Those states were tested for stability only in that functional, from which the others start. The d⁰ molecules of Cr, Ru and Os were tested too, unless a doubt says otherwise, but are taken as open shells only where all four functionals prefer that by 8 kJ/mol or more, since exact exchange favours it. Other singlet molecules are restricted and untested. r²SCAN has no exact exchange, and usually puts barriers too low. Spin–orbit coupling is left out, but for the levels of free O, OH and halogen atoms, which are from separate first-order PBE0 runs in our DFT code.", "CCSD(T)": "On restricted Hartree–Fock orbitals with a frozen core, in def2-TZVPP, plus MP2's change on going to def2-QZVPP. It isn't extrapolated to a complete basis. Transition metals' outer s and p shells, and the d shells of Ga to Br and In to I, are correlated in these valence bases with no counterpoise correction, which overbinds their saddles and complexes (by up to 26 kJ/mol, or 39%, in a few tests in MP2).", "thermal_terms": "Ideal gases at 1 bar, of rigid rotors with unscaled harmonic vibrations, each in one conformer. The entropy of modes under about 100 cm⁻¹ is damped by Grimme's formula. All the methods share these terms.", "rates": "Transition-state theory from the free reactants over each saddle, with Eckart's tunnelling. That is in series with their meeting, as hard spheres 5 Å across, and with the products' parting, by detailed balance with such a meeting (or for a single product, with its falling apart at kT/h). They're forward rates, in the limit of high pressure, with any complex in a steady state. An error of 10 kJ/mol changes one eightfold at 300 °C. The shared entropies' error can be tenfold too, and isn't in the spread."}, "known_errors": ["Against measurements on small molecules, ωB97M-V missed three of our five marks. Its reaction enthalpies are off by 7 kJ/mol on average (8%) in 27 cases with no transition metal, which passed, and by 20 (24%) in 14 with one, which missed. Its 16 rates of abstraction are off threefold on average, which passed. Its 12 other rates are off twentyfold, and their changes between like cases by 106%, which missed. The worst are its only two of transition metals: Ti(NMe2)4 with NH3 is ten million times too slow, for no known reason, and Fe(CO)4 with H2, which changes spin, 20,000 times too fast. Its 20 activation energies are off by 7 kJ/mol (42%), which missed. In that order CCSD(T), which lacks that Ti case, is off by 6%, 16%, elevenfold, eightfold and 21%. Four more cases have no calculated rate. Nearly all the rates are of silanes and germanes, and none is of Mo, W, Ru, Rh or Ir, nor of an exchange between centres, a silylation, an addition to an oxo or a transfer of O.", "In 47 random cases with a rate, most of them small, a separate search from other random starts gave one over ten times higher in 1 (2%), by 300,000 times, and over ten times lower in 2.", "DFT refines only the potential's lowest saddle for a stage, unless that fails. "], "molecules": {"MoO2Br2": {"spin": "singlet", "reacting_bonds": ["Mo–Br 2.38 Å, order 1.03"], "charges_e": ["Mo +0.83"], "dipole_D": 1.25, "symmetry_number": 2}, "SiH2Cl2": {"spin": "singlet", "reacting_bonds": ["Si–H 1.47 Å, order 0.94"], "charges_e": ["Si +0.35"], "dipole_D": 1.23, "symmetry_number": 2}, "MoH(O)2Br": {"spin": "singlet", "reacting_bonds": ["Mo–H 1.70 Å, order 0.93"], "charges_e": ["Mo +0.83"], "dipole_D": 1.61, "symmetry_number": 1}, "SiHBrCl2": {"spin": "singlet", "reacting_bonds": ["Si–Br 2.19 Å, order 1.21"], "charges_e": ["Si +0.33"], "dipole_D": 0.79, "symmetry_number": 1}}, "reaction_enthalpy_at_298_K_kJ_mol": {"ωB97M-V": 37.7, "PW6B95-D3(BJ)": 49.7, "PBE0-D3(BJ)": 48.4, "r²SCAN-D4": 55.6, "CCSD(T)": 50.9, "range": "17.9 kJ/mol, 37% of their mean size", "signs": "agree"}, "of_which_zero_point_kJ_mol": -2.3, "reaction_entropy_at_298_K_J_mol_K": 14.9, "ωB97M-V_reaction_free_energy_at_1_bar_kJ_mol": {"100 °C": 32.0, "200 °C": 30.2, "300 °C": 28.3, "400 °C": 26.4}, "paths": [{"whole_spin": "singlet", "tries": 192, "path": "The lowest found. A lower one may exist.", "stages": [{"saddle_between": "the reactants' complex and the products' complex, by descents in DFT", "imaginary_mode_cm-1": "99i", "enthalpy_over_the_free_reactants_at_298_K_kJ_mol": {"ωB97M-V": 106.9, "PW6B95-D3(BJ)": 98.6, "PBE0-D3(BJ)": 93.1, "r²SCAN-D4": 100.6, "CCSD(T)": 103.2, "range": "13.8 kJ/mol, 14% of their mean size", "signs": "agree"}, "of_which_zero_point_kJ_mol": 3.4, "entropy_at_298_K_J_mol_K": -173.6, "parting": ["Mo–Br 2.59 Å, order 0.65", "Si–H 1.61 Å, order 0.48"], "forming": ["Mo–H 1.82 Å, order 0.40", "Si–Br 2.50 Å, order 0.62"], "other_bonds_between_the_two": ["Mo–Si 3.17 Å, order 0.18"], "charge_on_the_first_reactants_atoms_e": 0.03, "structure_Å": "Mo 0.00 0.00 0.00; Br -1.65 1.59 -0.77; Br -0.85 -1.51 -1.93; O 1.45 0.81 -0.04; O -0.39 -0.33 1.58; Cl 2.76 -2.01 -1.87; Si 1.10 -2.79 -1.01; H 0.64 -3.87 -1.90; H 0.93 -1.56 0.00; Cl 1.43 -3.87 0.71"}]}], "rates": {"°C": [100, 200, 300, 400], "log10_rate_constant_cm3_per_molecule_and_s": {"ωB97M-V": [-30.6, -27.3, -25.2, -23.7], "PW6B95-D3(BJ)": [-29.4, -26.4, -24.4, -23.0], "PBE0-D3(BJ)": [-28.6, -25.8, -23.9, -22.6], "r²SCAN-D4": [-29.7, -26.6, -24.6, -23.2], "CCSD(T)": [-30.0, -26.9, -24.9, -23.4], "range": [2.0, 1.5, 1.3, 1.1]}, "ωB97M-V_log10_chance_per_collision": [-21.0, -17.8, -15.7, -14.2], "ωB97M-V_limited_at_300_°C_by": "a saddle", "ωB97M-V_tunnelling_factor_at_the_highest_saddle": [1.0, 1.0, 1.0, 1.0]}, "run_times": ["search over shapes, conformers and spins, with the learned potential OrbMol-v2, 4 runs (5 atoms): 13 to 17 s each on 4 vCPUs (AMD EPYC, Intel Xeon).", "ωB97X-D3(BJ) relaxations and vibrations, and single points in four functionals, in PySCF, 3 runs (5 atoms): 123 to 280 s each on 8 vCPUs (AMD EPYC).", "ωB97X-D3(BJ) relaxations and vibrations, and single points in four functionals, in PySCF (5 atoms): 66 s on 4 vCPUs (AMD EPYC).", "search for a reaction's path, with the learned potential OrbMol-v2, 2 runs (10 atoms): 290 to 362 s each on 16 vCPUs (AMD EPYC).", "ωB97X-D3(BJ) saddle search and vibrations, and single points in four functionals, in PySCF (10 atoms): 2,395 s on 16 vCPUs (Intel Xeon).", "CCSD(T) in a triple-zeta basis, and MP2 in that and a quadruple-zeta one, in PySCF (10 atoms): 4,173 s on 32 vCPUs (AMD EPYC).", "CCSD(T) in a triple-zeta basis, and MP2 in that and a quadruple-zeta one, in PySCF, 3 runs (5 atoms): 159 to 796 s each on 8 vCPUs (AMD EPYC, Intel Xeon).", "CCSD(T) in a triple-zeta basis, and MP2 in that and a quadruple-zeta one, in PySCF (5 atoms): 63 s on 4 vCPUs (AMD EPYC)."]}